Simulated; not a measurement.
{"series": "Adsorption of NHx on fluorinated wurtzite ZnO(0001), with 5.6 bridging F per nm²", "what_changes": "the number of H", "about": "These values are gathered from the members' own records, and the series may have further members that aren't given here. A pair of members is compared in the methods that have both. The methods disagree on it if two put it in opposite orders, each by more than any stated margin, and it's otherwise too close to tell if one is within that margin. Signs are counted likewise. A percentage is null where the mean size is within the margin. Agreement between methods doesn't show that they're right.", "quantities": [{"quantity": "adsorption energy, in eV", "methods_and_checks": ["Plane-wave PAW DFT, with one adsorbate in a periodic slab's cell. A learned potential proposed the poses, r²SCAN+rVV10 relaxed the best, and the other functionals took its lowest structure, which they relaxed again on metals and left as it was elsewhere, so another form may be lower in them. Each value is for the lowest structure found in which the adsorbate stays whole, counted from the clean slab and the free adsorbate, and is negative for binding. A member that reacted in every start, or in effect in its lowest structure, is missing. Reactions weren't searched for and no barrier was calculated, so a member with no remark on a lower product may be only metastable too. Members can also differ in their cell, as each one's coverage shows, and unlike surfaces in their slab's thickness and in how fully they're ended."], "members": [{"member": "N", "note": "0.9 per nm²; N bonded to the surface's Zn at 1.92 Å, with 2 Zn–O bonds of the slab opened, reaching below the outermost atoms; its class is unchecked against measurements", "r²SCAN+rVV10": -1.79, "rev-vdW-DF2": -2.0, "RPBE-D3": -1.7, "HSE06-D3": -1.77, "ωB97M-V": -1.57}, {"member": "NH2", "note": "0.9 per nm²; N bonded to the surface's Zn at 2.04 Å; its class is unchecked against measurements; its own record has a doubt", "r²SCAN+rVV10": -1.12, "rev-vdW-DF2": -1.29, "RPBE-D3": -1.26, "HSE06-D3": -0.46}, {"member": "NH3", "note": "0.9 per nm²; N bonded to the surface's Zn at 2.07 Å, hydrogen-bonded, with 3 Zn–F bonds of the slab opened; its class is unchecked against measurements", "r²SCAN+rVV10": -1.39, "rev-vdW-DF2": -1.27, "RPBE-D3": -1.29, "HSE06-D3": -1.34, "ωB97M-V": -1.31}], "agreement": {"margin": 0.05, "all methods": {"on_each_member's_sign": {"agree": 3, "disagree": 0}, "on_each_pair's_order": {"agree": 2, "disagree": 0, "too_close_to_tell": 1}}, "rev-vdW-DF2 against r²SCAN+rVV10": {"on_each_member's_sign": {"agree": 3, "disagree": 0}, "on_each_pair's_order": {"agree": 2, "disagree": 0, "too_close_to_tell": 1}, "mean_difference": -0.0867, "mean_absolute_difference_as_percent_of_the_mean_size": 11.6, "mean_absolute_difference_in_changes_between_members_as_percent_of_their_mean_size": 49.3}, "RPBE-D3 against r²SCAN+rVV10": {"on_each_member's_sign": {"agree": 3, "disagree": 0}, "on_each_pair's_order": {"agree": 2, "disagree": 0, "too_close_to_tell": 1}, "mean_difference": 0.0167, "mean_absolute_difference_as_percent_of_the_mean_size": 7.7, "mean_absolute_difference_in_changes_between_members_as_percent_of_their_mean_size": 35.8}, "HSE06-D3 against r²SCAN+rVV10": {"on_each_member's_sign": {"agree": 3, "disagree": 0}, "on_each_pair's_order": {"agree": 3, "disagree": 0}, "mean_difference": 0.243, "mean_absolute_difference_as_percent_of_the_mean_size": 17.0, "mean_absolute_difference_in_changes_between_members_as_percent_of_their_mean_size": 95.5}, "ωB97M-V against r²SCAN+rVV10": {"on_each_member's_sign": {"agree": 2, "disagree": 0}, "on_each_pair's_order": {"agree": 1, "disagree": 0}, "mean_difference": 0.15, "mean_absolute_difference_as_percent_of_the_mean_size": 9.4, "mean_absolute_difference_in_changes_between_members_as_percent_of_their_mean_size": 35.0}}}]}